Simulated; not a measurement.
{"reaction": "Nb(CH3)F4 + Al(CH3)3 → Nb(CH3)2F3 + Al(CH3)2F", "what": "Exchange of ligands in the gas: F on Nb changes places with CH3 on the Al of Al(CH3)3.", "about": "One reaction of two uncharged molecules in the gas. The first is a precursor for atomic layer or chemical vapour deposition, a fragment of one or the product of its earlier exchanges, and the other a co-reactant, etchant, by-product or radical that it may meet. Such reactions run where doses overlap, and are only analogues of those on a surface. The reaction was listed by rule, so the same pair may react faster in another way, and its molecules may never have been made. Each is taken as a monomer, though some, such as BH3 and many of Al's, dimerise. Formulas show which atoms are joined, and no multiple bonds.", "method": {"program": "PySCF 2.15.1, in Gaussian basis sets with density fitting. Elements beyond Kr have scalar-relativistic core potentials, and lighter ones no relativity.", "search": "The learned potential OrbMol-v2 searched each molecule's shapes, conformers and spins. It sought the path from random guesses with the bonds half made, and by drawing the free molecules together, and followed each saddle down on both sides. Isomers of one complex are taken to interconvert freely.", "structures": "The lowest few forms of each molecule and the lowest path's saddles were relaxed in ωB97X-D3(BJ), in def2-TZVP with def2-SVP on C and H. So were that path's intermediates, and the reactants' complex and the deepest one where the potential binds them by over 34 kJ/mol, in one whole spin. That functional also gave the harmonic vibrations (by finite differences), the dipoles, the Mayer bond orders and the Hirshfeld charges, whose free atoms are spherical, spin-restricted Hartree–Fock ones.", "energies": "Single points on those structures in def2-TZVPD, with no counterpoise correction. ωB97M-V is the main method, and each molecule has the spin that is lowest in it. Open shells are unrestricted, and so is a singlet saddle, pair's complex or molecule with a partly filled d shell, where ωB97X-D3(BJ) finds that lower. Those states were tested for stability only in that functional, from which the others start. The d⁰ molecules of Cr, Ru and Os were tested too, unless a doubt says otherwise, but are taken as open shells only where all four functionals prefer that by 8 kJ/mol or more, since exact exchange favours it. Other singlet molecules are restricted and untested. r²SCAN has no exact exchange, and usually puts barriers too low. Spin–orbit coupling is left out, but for the levels of free O, OH and halogen atoms, which are from separate first-order PBE0 runs in our DFT code.", "CCSD(T)": "On restricted Hartree–Fock orbitals with a frozen core, in def2-TZVPP, plus MP2's change on going to def2-QZVPP. It isn't extrapolated to a complete basis. Transition metals' outer s and p shells, and the d shells of Ga to Br and In to I, are correlated in these valence bases with no counterpoise correction, which overbinds their saddles and complexes (by up to 26 kJ/mol, or 39%, in a few tests in MP2).", "thermal_terms": "Ideal gases at 1 bar, of rigid rotors with unscaled harmonic vibrations, each in one conformer. The entropy of modes under about 100 cm⁻¹ is damped by Grimme's formula. All the methods share these terms.", "rates": "Transition-state theory from the free reactants over each saddle, with Eckart's tunnelling. That is in series with their meeting, as hard spheres 5 Å across, and with the products' parting, by detailed balance with such a meeting (or for a single product, with its falling apart at kT/h). They're forward rates, in the limit of high pressure, with any complex in a steady state. An error of 10 kJ/mol changes one eightfold at 300 °C. The shared entropies' error can be tenfold too, and isn't in the spread."}, "known_errors": ["Against measurements on small molecules, ωB97M-V missed three of our five marks. Its reaction enthalpies are off by 7 kJ/mol on average (8%) in 27 cases with no transition metal, which passed, and by 20 (24%) in 14 with one, which missed. Its 16 rates of abstraction are off threefold on average, which passed. Its 12 other rates are off twentyfold, and their changes between like cases by 106%, which missed. The worst are its only two of transition metals: Ti(NMe2)4 with NH3 is ten million times too slow, for no known reason, and Fe(CO)4 with H2, which changes spin, 20,000 times too fast. Its 20 activation energies are off by 7 kJ/mol (42%), which missed. In that order CCSD(T), which lacks that Ti case, is off by 6%, 16%, elevenfold, eightfold and 21%. Four more cases have no calculated rate. Nearly all the rates are of silanes and germanes, and none is of Mo, W, Ru, Rh or Ir, nor of an exchange between centres, a silylation, an addition to an oxo or a transfer of O.", "In 47 random cases with a rate, most of them small, a separate search from other random starts gave one over ten times higher in 1 (2%), by 300,000 times, and over ten times lower in 2.", "DFT refines only the potential's lowest saddle for a stage, unless that fails. "], "molecules": {"Nb(CH3)F4": {"spin": "singlet", "reacting_bonds": ["Nb–F 1.87 Å, order 0.93"], "charges_e": ["Nb +1.06"], "dipole_D": 1.65, "symmetry_number": 2}, "Al(CH3)3": {"spin": "singlet", "reacting_bonds": ["Al–C 1.96 Å, order 1.05"], "dipole_D": 0.01, "symmetry_number": 6}, "Nb(CH3)2F3": {"spin": "singlet", "reacting_bonds": ["Nb–C 2.12 Å, order 1.12"], "charges_e": ["Nb +0.98"], "dipole_D": 1.62, "symmetry_number": 2}, "Al(CH3)2F": {"spin": "singlet", "reacting_bonds": ["Al–F 1.67 Å, order 1.06"], "charges_e": ["Al +0.65"], "dipole_D": 1.97, "symmetry_number": 2}}, "reaction_enthalpy_at_298_K_kJ_mol": {"ωB97M-V": -31.9, "PW6B95-D3(BJ)": -35.1, "PBE0-D3(BJ)": -31.0, "r²SCAN-D4": -27.7, "CCSD(T)": -38.7, "range": "11.0 kJ/mol, 33% of their mean size", "signs": "agree"}, "of_which_zero_point_kJ_mol": 1.6, "reaction_entropy_at_298_K_J_mol_K": 4.2, "ωB97M-V_reaction_free_energy_at_1_bar_kJ_mol": {"100 °C": -33.9, "200 °C": -35.0, "300 °C": -36.2, "400 °C": -37.4}, "paths": [{"whole_spin": "singlet", "tries": 64, "path": "The lowest found. A lower one may exist.", "stages": [{"no_barrier": "On the potential the free reactants can fall together into the products' complex with no barrier. ωB97X-D3(BJ) single points at 19 places on that approach, from +3 to -90 kJ/mol over those molecules in their lowest spins, show none over 4 kJ/mol, though one between two of them wouldn't show, and that functional and basis tend to bind more than ωB97M-V does."}], "lowest_complexes_found": [{"what": "the products' complex", "enthalpy_over_the_free_reactants_at_298_K_kJ_mol": {"ωB97M-V": -139.7, "PW6B95-D3(BJ)": -143.8, "PBE0-D3(BJ)": -130.8, "r²SCAN-D4": -136.7, "range": "13.0 kJ/mol, 9% of their mean size", "signs": "agree"}, "entropy_at_298_K_J_mol_K": -194.3, "parting": ["Nb–F 2.21 Å, order 0.33", "Al–C 3.65 Å, order 0.00"], "forming": ["Nb–C 2.13 Å, order 1.18", "Al–F 1.79 Å, order 0.62"], "other_bonds_between_the_two": ["F–Al 1.84 Å, order 0.53"], "charge_on_the_first_reactants_atoms_e": -0.03}, {"what": "the reactants' complex", "enthalpy_over_the_free_reactants_at_298_K_kJ_mol": {"ωB97M-V": -45.0, "PW6B95-D3(BJ)": -46.2, "PBE0-D3(BJ)": -41.6, "r²SCAN-D4": -44.8, "range": "4.6 kJ/mol, 10% of their mean size", "signs": "agree"}, "entropy_at_298_K_J_mol_K": -162.9, "parting": ["Nb–F 1.95 Å, order 0.62", "Al–C 1.98 Å, order 1.02"], "forming": ["Nb–C 3.71 Å, order 0.04", "Al–F 2.03 Å, order 0.25"], "charge_on_the_first_reactants_atoms_e": 0.24}]}], "rates": {"no_saddle": "The methods enter only by the reaction's free energy, so their agreement says nothing of the rate's error.", "°C": [100, 200, 300, 400], "log10_rate_constant_cm3_per_molecule_and_s": {"hard spheres": [-9.5, -9.5, -9.4, -9.4]}, "ωB97M-V_log10_chance_per_collision": [0.0, 0.0, 0.0, 0.0], "ωB97M-V_limited_at_300_°C_by": "the reactants' meeting, so this is only a ceiling, and the need to line up can make the real rate far lower"}, "run_times": ["search over shapes, conformers and spins, with the learned potential OrbMol-v2, 4 runs (9 to 13 atoms): 19 to 30 s each on 4 vCPUs (AMD EPYC).", "ωB97X-D3(BJ) relaxations and vibrations, and single points in four functionals, in PySCF, 2 runs (9 to 12 atoms): 276 to 408 s each on 8 vCPUs (AMD EPYC).", "ωB97X-D3(BJ) relaxations and vibrations, and single points in four functionals, in PySCF, 2 runs (10 to 13 atoms): 127 to 320 s each on 4 vCPUs (AMD EPYC).", "search for a reaction's path, with the learned potential OrbMol-v2 (22 atoms): 714 s on 16 vCPUs (AMD EPYC).", "ωB97X-D3(BJ) single points along a path, in PySCF (22 atoms): 383 s on 16 vCPUs (AMD EPYC).", "ωB97X-D3(BJ) relaxation of a complex, its vibrations, and single points in four functionals, in PySCF, 2 runs (22 atoms): 1,845 to 2,150 s each on 16 vCPUs (AMD EPYC).", "CCSD(T) in a triple-zeta basis, and MP2 in that and a quadruple-zeta one, in PySCF, 2 runs (9 to 12 atoms): 514 to 2,630 s each on 16 vCPUs (Intel Xeon).", "CCSD(T) in a triple-zeta basis, and MP2 in that and a quadruple-zeta one, in PySCF, 2 runs (10 to 13 atoms): 176 to 398 s each on 8 vCPUs (AMD EPYC)."]}